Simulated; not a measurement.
{"material": "I-42d AgAlS₂(103) on R-3 ZnSnF₆(01-12)", "family": "junctions of semiconductors and insulators", "design": {"substrate": "ZnSnF6", "film": "AgAlS2", "fit": 1}, "method": "One abrupt interface between two stoichiometric slabs in vacuum, at 0 K, with the film strained to the substrate. Indices are on the axes of each space group's standard setting. Each crystal was relaxed beforehand in r²SCAN+rVV10 in VASP. The learned potential PET-MAD ranked its faces and endings, and with D3 chose the arrangement, and but for magnetic metals and some other magnets set the film's thinning and inner displacements and each slab's far face, which DFT holds as they are. r²SCAN+rVV10 in our DFT code (PAW, 480 eV, dipole correction) relaxed up to 6 Å on each side of the interface, and the same atoms of each slab alone, for up to three pairs of endings. The values are those of the pair with the highest work of separation less the cost of its two cuts, which is the potential's less what the bare slabs gain in DFT. Band edges are those of the unstrained bulk crystals in HSE06, plus any spin–orbit shift from r²SCAN in VASP, lined up by the atoms' potentials in each slab's middle, and followed to the interface along any field there.", "check_against_measurements": {"summary": "The valence offsets were compared with published measurements on 103 pairs, whatever face was measured, and the conduction offsets on 40, many of them derived from measured gaps. They were 0.91 and 0.93 eV off (root mean square). Half of the valence offsets were within 0.38 eV, but 19 missed by over 1 eV, and the worst by 3.9 eV. Sorted afterwards, those with a face that is said to be made neutral by a partly filled plane, or with a warning of a field, did no better than predicting no change, and those with a gap of over 6 eV were about 1.2 eV off. The work and the dipole are unchecked. About a fifth of the library was added after this comparison: most of its magnets, ordered alloys and semimetals, every crystal of over 24 atoms, and those with Pr, Nd or a noble gas.", "properties": {"valence offset": {"bar": "missed, with a mean error in a change of 0.92 eV, against a bar of 0.35 and 1.76 for predicting no change", "least_change_taken_as_resolved": "0.95 eV"}, "conduction offset": {"bar": "missed, with a mean error in a change of 0.70 eV, against a bar of 0.35 and 1.42 for predicting no change", "least_change_taken_as_resolved": "0.95 eV"}}}, "known_limit": "Our DFT code often warns that a k-mesh, which is shifted off Γ, lacks the crystal's symmetry. For 107 bulk crystals with that warning, the HSE06 gaps were within 0.1 eV of VASP's. Its effect on the slabs is untested.", "warnings": ["Nothing tests how far the two crystals would react in time, or whether this interface could be grown. Other faces, endings or oxygen contents can give very different values."], "caution": "Some of these results are doubtful; see the notes after them.", "substrate": {"formula": "ZnSnF6", "space_group": "R-3", "lattice_lengths_A": [5.0, 5.0, 13.991], "face": "(01-12)", "cells_in_the_ending": 1, "outer_planes_before_relaxing": "F, F₂ at 1.3 Å, ZnSn at 1.8 Å, F₂ at 2.4 Å (the cut goes through a plane of F₂, and leaves it partly filled, with F)", "on_the_relaxed_bare_face": "each element's outermost atom lies at a depth of 0.0 Å for F, 1.7 Å for Sn and 2.0 Å for Zn", "hse06_gap_eV": 6.33, "r2scan_rvv10_gap_without_spin_orbit_coupling_eV": 4.55, "spin_orbit_coupling_included": true, "bare_ionisation_energy_eV": 11.96, "bare_electron_affinity_eV": 5.64}, "film": {"formula": "AgAlS2", "space_group": "I-42d", "lattice_lengths_A": [5.707, 5.707, 10.278], "face": "(103)", "cells_in_the_ending": 1, "outer_planes_before_relaxing": "S, Al at 0.5 Å, S at 0.9 Å, Al at 1.2 Å", "on_the_relaxed_bare_face": "each element's outermost atom lies at a depth of 0.0 Å for S, 1.2 Å for Al and 2.1 Å for Ag", "note": "The lattice lengths are the unstrained crystal's, and the bare levels the strained film's.", "hse06_gap_eV": 3.19, "r2scan_rvv10_gap_without_spin_orbit_coupling_eV": 2.51, "spin_orbit_coupling_included": true, "bare_ionisation_energy_eV": 7.6, "bare_electron_affinity_eV": 4.4}, "fit": "2 cells of AgAlS₂(103) on 4 of ZnSnF₆(01-12), with [010] along [01-1-1], in 109.7 Å² and 272 atoms; the film is strained by +0.1% and −3.9% in the plane and +2.5% along its normal", "values": {"valence_offset_eV": 4.51, "conduction_offset_eV": 1.37, "work_of_separation_J_per_m2": 1.14, "shortest_distance_across_A": 1.73, "interface_dipole_eV": 0.14, "alignment": "staggered (type II), with the lower conduction edge in ZnSnF₆ and the higher valence edge in AgAlS₂"}, "standard_errors": {}, "definitions": {"valence_offset_eV": "The film's valence edge less the substrate's.", "conduction_offset_eV": "The film's conduction edge less the substrate's.", "work_of_separation_J_per_m2": "The energy to part the interface into two relaxed slabs, with the film still strained.", "shortest_distance_across_A": "The shortest distance between an atom of the substrate and one of the film.", "interface_dipole_eV": "How far joining raises the film's levels against the substrate's, from where a common vacuum level puts them."}, "search": ["the learned potential PET-MAD, with D3's dispersion, relaxed 64 placings of 2 pairs of endings, and has a work of separation of 1.22 J/m² for this one", "ZnSnF₆ ends, before relaxing and in one cell of its face, in F, F₂ at 1.3 Å, ZnSn at 1.8 Å, F₂ at 2.4 Å (the cut goes through a plane of F₂, and leaves it partly filled, with F)", "AgAlS₂ ends, before relaxing and in one cell of its face, in S, Al at 0.5 Å, S at 0.9 Å, Al at 1.2 Å"], "other_endings": ["in the same DFT with AgAlS₂ ending in Ag, S at 0.4 Å, AgS at 0.9 Å, Al at 1.5 Å, which ranks 0.37 J/m² behind: valence offset +3.66 eV, conduction offset +0.52 eV, dipole −1.23 eV and work of separation 0.77 J/m², with a bare ionisation energy of 7.07 eV for AgAlS₂ and Al–F nearest across (its joined cell's furthest atom, of F, moved 2.70 Å; less sure, for a rearranged joined cell and the start of a reaction or of mixing)"], "bonding": "shortest distance across 1.73 Å (Al–F, the film's atom first); contacts within 1.17 times their covalent radii and 0.7 Å of both atoms' shortest: Al–F 3.6 per nm² at 1.73–1.80 Å, S–Zn 1.8 per nm² at 2.28–2.49 Å, S–Sn 0.9 per nm² at 2.39 Å", "structure": {"cell_A": [[0.0, 5.485, 0.0], [-20.0, 0.0, 0.0], [0.0, 0.0, 53.76]], "symbols": "F F F Zn Sn F F F F F F Zn Sn F F F F F F Zn Sn F F F F F F Zn Sn F F F F F F Zn Sn F F F F F F Zn Sn F F F F F F Zn Sn F F F F F F Zn Sn F F F F F F Zn Sn F F F F F F Zn Sn F F F F F F Zn Sn F F F F F F Zn Sn F F F F F F Zn Sn F F F F F F Zn Sn F F F F F F Zn Sn F F F F F F Zn Sn F F F F F F Zn Sn F F F F F F Zn Sn F F F F F F Zn Sn F F F F F F Zn Sn F F F Ag S Ag S Al S Al S Ag S Ag S Al S Al S Ag S Ag S Al S Al S Ag S Ag S Al S Al S Ag S Ag S Al S Al S Ag S Ag S Al S Al S Ag S Ag S Al S Al S Ag S Ag S Al S Al S Ag S Ag S Al S Al S Ag S Ag S Al S Al S Ag S Ag S Al S Al S Ag S Ag S Al S Al S Ag S Ag S Al S Al S Ag S Ag S Al S Al S", "substrate_atoms": 160, "positions_from_the_learned_potential_A": [[-11.79, 4.76, 7.11], [-13.51, 2.9, 8.36], [-14.15, 0.16, 8.42], [-9.99, 1.8, 9.05], [-12.52, 4.57, 8.85], [-10.96, 3.46, 9.43], [-11.63, 0.79, 9.45], [-13.17, 4.37, 10.72], [-14.21, 1.62, 10.87], [-10.87, 5.19, 12.1], [-11.59, 2.42, 12.11], [-12.5, 4.13, 12.66], [-10.0, 1.39, 12.66], [-13.39, 0.37, 13.2], [-14.13, 3.08, 13.2], [-10.74, 1.16, 14.48], [-11.76, 3.89, 14.52], [-13.37, 1.98, 15.79], [-14.11, 4.69, 15.8], [-10.0, 0.93, 16.34], [-12.5, 3.67, 16.34], [-10.89, 2.65, 16.88], [-11.63, 5.36, 16.89], [-13.24, 3.44, 18.16], [-14.26, 0.69, 18.2], [-10.87, 4.26, 19.47], [-11.61, 1.48, 19.48], [-12.51, 3.2, 19.99], [-10.0, 0.46, 19.99], [-13.41, 4.88, 20.58], [-14.08, 2.11, 20.62], [-10.88, 0.27, 21.79], [-11.87, 2.99, 22.0], [-13.29, 0.97, 23.45], [-13.99, 3.79, 23.71], [-15.01, 0.06, 23.81], [-12.39, 2.68, 23.85], [-10.87, 1.53, 24.38], [-11.48, 4.3, 24.51], [-12.96, 2.28, 25.84], [-6.79, 4.76, 7.11], [-8.51, 2.9, 8.36], [-9.15, 0.16, 8.42], [-4.99, 1.8, 9.05], [-7.52, 4.57, 8.85], [-5.96, 3.46, 9.43], [-6.63, 0.79, 9.45], [-8.17, 4.37, 10.72], [-9.21, 1.62, 10.87], [-5.87, 5.19, 12.1], [-6.59, 2.42, 12.11], [-7.5, 4.13, 12.66], [-5.0, 1.39, 12.66], [-8.39, 0.37, 13.2], [-9.13, 3.08, 13.2], [-5.74, 1.16, 14.48], [-6.76, 3.89, 14.52], [-8.37, 1.98, 15.79], [-9.11, 4.69, 15.8], [-5.0, 0.93, 16.34], [-7.5, 3.67, 16.34], [-5.89, 2.65, 16.88], [-6.63, 5.36, 16.89], [-8.24, 3.44, 18.16], [-9.26, 0.69, 18.2], [-5.87, 4.26, 19.47], [-6.61, 1.48, 19.48], [-7.51, 3.2, 19.99], [-4.99, 0.46, 20.01], [-8.43, 4.91, 20.61], [-9.17, 2.15, 20.57], [-5.62, 0.29, 21.88], [-6.93, 2.8, 21.87], [-8.54, 0.95, 23.2], [-9.39, 3.64, 22.94], [-10.1, 5.35, 23.53], [-7.73, 2.72, 23.67], [-6.06, 1.8, 24.25], [-6.91, 4.53, 23.82], [-5.67, 4.98, 25.91], [-1.79, 4.76, 7.11], [-3.51, 2.9, 8.36], [-4.15, 0.16, 8.42], [-19.99, 1.8, 9.05], [-2.52, 4.57, 8.85], [-0.96, 3.46, 9.43], [-1.63, 0.79, 9.45], [-3.17, 4.37, 10.72], [-4.21, 1.62, 10.87], [-0.87, 5.19, 12.1], [-1.59, 2.42, 12.11], [-2.5, 4.13, 12.66], [-0.0, 1.39, 12.66], [-3.39, 0.37, 13.2], [-4.13, 3.08, 13.2], [-0.74, 1.16, 14.48], [-1.76, 3.89, 14.52], [-3.37, 1.98, 15.79], [-4.11, 4.69, 15.8], [-0.0, 0.93, 16.34], [-2.5, 3.67, 16.34], [-0.89, 2.65, 16.88], [-1.63, 5.36, 16.89], [-3.24, 3.44, 18.16], [-4.26, 0.69, 18.2], [-0.87, 4.26, 19.47], [-1.61, 1.48, 19.48], [-2.51, 3.2, 19.98], [-19.99, 0.47, 20.03], [-3.39, 4.92, 20.58], [-4.13, 2.16, 20.57], [-0.57, 0.32, 21.92], [-1.94, 2.86, 21.93], [-3.52, 1.29, 23.98], [-4.18, 3.93, 23.39], [-5.22, 0.08, 23.85], [-2.51, 2.96, 23.79], [-0.93, 1.96, 24.39], [-1.62, 4.7, 23.99], [-3.01, 3.66, 25.72], [-16.79, 4.76, 7.11], [-18.51, 2.9, 8.36], [-19.15, 0.16, 8.42], [-14.99, 1.8, 9.05], [-17.52, 4.57, 8.85], [-15.96, 3.46, 9.43], [-16.63, 0.79, 9.45], [-18.17, 4.37, 10.72], [-19.21, 1.62, 10.87], [-15.87, 5.19, 12.1], [-16.59, 2.42, 12.11], [-17.5, 4.13, 12.66], [-15.0, 1.39, 12.66], [-18.39, 0.37, 13.2], [-19.13, 3.08, 13.2], [-15.74, 1.16, 14.48], [-16.76, 3.89, 14.52], [-18.37, 1.98, 15.79], [-19.11, 4.69, 15.8], [-15.0, 0.93, 16.34], [-17.5, 3.67, 16.34], [-15.89, 2.65, 16.88], [-16.63, 5.36, 16.89], [-18.24, 3.44, 18.16], [-19.26, 0.69, 18.2], [-15.87, 4.26, 19.47], [-16.61, 1.48, 19.48], [-17.52, 3.21, 19.94], [-15.0, 0.45, 20.0], [-18.38, 4.93, 20.56], [-19.11, 2.17, 20.58], [-15.61, 0.21, 21.89], [-16.65, 3.04, 21.74], [-18.28, 1.11, 23.14], [-19.11, 3.77, 23.16], [-19.88, 0.14, 23.91], [-17.44, 2.83, 23.5], [-15.76, 1.89, 24.0], [-16.65, 4.52, 24.1], [-17.66, 2.45, 25.51], [-15.47, 0.91, 46.05], [-16.86, 4.6, 46.65], [-18.67, 0.55, 45.65], [-10.96, 2.43, 46.21], [-12.33, 3.35, 44.87], [-14.45, 2.69, 44.86], [-16.45, 3.84, 44.64], [-18.15, 2.45, 44.03], [-10.26, 1.31, 44.07], [-12.01, 4.96, 43.38], [-14.01, 1.02, 42.97], [-16.11, 5.14, 42.78], [-17.78, 1.08, 42.28], [-9.64, 2.59, 41.92], [-11.5, 3.79, 41.51], [-13.21, 2.41, 41.0], [-15.3, 3.82, 40.81], [-17.19, 2.19, 40.39], [-19.08, 3.82, 39.99], [-11.18, 5.16, 39.79], [-12.86, 1.06, 39.24], [-14.75, 5.38, 38.89], [-16.63, 1.06, 38.53], [-18.31, 5.15, 37.99], [-10.39, 3.82, 37.8], [-12.29, 2.19, 37.38], [-14.18, 3.82, 36.98], [-16.28, 2.42, 36.78], [-17.96, 3.8, 36.23], [-9.85, 5.38, 35.88], [-11.73, 1.06, 35.52], [-13.41, 5.15, 34.98], [-15.49, 1.08, 34.78], [-17.38, 4.93, 34.37], [-19.28, 1.08, 33.97], [-11.38, 2.42, 33.77], [-13.06, 3.8, 33.22], [-14.95, 2.64, 32.87], [-16.83, 3.8, 32.51], [-18.51, 2.41, 31.97], [-10.55, 1.17, 31.67], [-12.46, 4.97, 31.37], [-14.32, 1.15, 30.88], [-16.4, 5.15, 30.76], [-18.11, 1.02, 30.26], [-10.12, 2.69, 29.7], [-11.96, 3.98, 29.37], [-13.74, 2.64, 28.93], [-15.79, 4.13, 28.43], [-17.57, 2.25, 28.49], [-19.65, 3.76, 27.92], [-11.67, 5.36, 27.6], [-13.39, 1.24, 27.23], [-15.26, 0.19, 26.48], [-17.43, 1.07, 26.6], [-19.05, 5.23, 26.03], [-5.47, 3.65, 46.05], [-6.86, 1.86, 46.65], [-8.67, 3.29, 45.65], [-0.96, 5.18, 46.21], [-2.33, 0.6, 44.87], [-4.45, 5.43, 44.86], [-6.45, 1.1, 44.64], [-8.15, 5.19, 44.03], [-0.26, 4.05, 44.07], [-2.01, 2.22, 43.38], [-4.01, 3.76, 42.97], [-6.11, 2.39, 42.78], [-7.78, 3.83, 42.28], [-19.64, 5.34, 41.92], [-1.5, 1.05, 41.51], [-3.21, 5.15, 41.0], [-5.3, 1.08, 40.81], [-7.19, 4.93, 40.39], [-9.08, 1.08, 39.99], [-1.18, 2.42, 39.79], [-2.86, 3.8, 39.24], [-4.75, 2.64, 38.89], [-6.63, 3.8, 38.53], [-8.31, 2.41, 37.99], [-0.39, 1.08, 37.8], [-2.29, 4.93, 37.38], [-4.18, 1.08, 36.98], [-6.28, 5.16, 36.78], [-7.96, 1.06, 36.23], [-19.85, 2.64, 35.88], [-1.73, 3.8, 35.52], [-3.41, 2.41, 34.98], [-5.49, 3.82, 34.78], [-7.38, 2.19, 34.37], [-9.28, 3.82, 33.97], [-1.38, 5.16, 33.77], [-3.06, 1.06, 33.22], [-4.95, 5.38, 32.87], [-6.83, 1.06, 32.51], [-8.51, 5.15, 31.97], [-0.7, 3.67, 31.84], [-2.54, 2.08, 31.3], [-4.41, 3.83, 30.94], [-6.53, 2.47, 30.82], [-8.24, 3.81, 30.18], [-19.94, 5.24, 30.0], [-1.8, 0.88, 29.49], [-3.43, 4.92, 28.92], [-5.55, 0.71, 29.26], [-7.66, 5.08, 28.44], [-9.45, 1.24, 27.52], [-1.45, 2.05, 27.67], [-3.29, 3.25, 27.4], [-5.23, 2.27, 27.29], [-6.64, 3.88, 26.8], [-8.56, 3.03, 25.92]], "relaxed_positions_A": [[-11.79, 4.76, 7.11], [-13.51, 2.9, 8.36], [-14.15, 0.16, 8.42], [-9.99, 1.8, 9.05], [-12.52, 4.57, 8.85], [-10.96, 3.46, 9.43], [-11.63, 0.79, 9.45], [-13.17, 4.37, 10.72], [-14.21, 1.62, 10.87], [-10.87, 5.19, 12.1], [-11.59, 2.42, 12.11], [-12.5, 4.13, 12.66], [-10.0, 1.39, 12.66], [-13.39, 0.37, 13.2], [-14.13, 3.08, 13.2], [-10.74, 1.16, 14.48], [-11.76, 3.89, 14.52], [-13.37, 1.98, 15.79], [-14.11, 4.69, 15.8], [-10.0, 0.93, 16.34], [-12.5, 3.67, 16.34], [-10.89, 2.65, 16.88], [-11.63, 5.36, 16.89], [-13.24, 3.44, 18.16], [-14.26, 0.69, 18.2], [-10.87, 4.26, 19.47], [-11.61, 1.48, 19.48], [-12.5, 3.19, 20.02], [-10.01, 0.46, 20.0], [-13.38, 4.91, 20.53], [-14.1, 2.13, 20.58], [-10.87, 0.27, 21.78], [-11.89, 2.98, 22.0], [-13.3, 0.98, 23.43], [-13.98, 3.82, 23.69], [-15.01, 0.07, 23.97], [-12.4, 2.67, 23.86], [-10.87, 1.53, 24.34], [-11.46, 4.28, 24.48], [-12.96, 2.28, 25.83], [-6.79, 4.76, 7.11], [-8.51, 2.9, 8.36], [-9.15, 0.16, 8.42], [-4.99, 1.8, 9.05], [-7.52, 4.57, 8.85], [-5.96, 3.46, 9.43], [-6.63, 0.79, 9.45], [-8.17, 4.37, 10.72], [-9.21, 1.62, 10.87], [-5.87, 5.19, 12.1], [-6.59, 2.42, 12.11], [-7.5, 4.13, 12.66], [-5.0, 1.39, 12.66], [-8.39, 0.37, 13.2], [-9.13, 3.08, 13.2], [-5.74, 1.16, 14.48], [-6.76, 3.89, 14.52], [-8.37, 1.98, 15.79], [-9.11, 4.69, 15.8], [-5.0, 0.93, 16.34], [-7.5, 3.67, 16.34], [-5.89, 2.65, 16.88], [-6.63, 5.36, 16.89], [-8.24, 3.44, 18.16], [-9.26, 0.69, 18.2], [-5.87, 4.26, 19.47], [-6.61, 1.48, 19.48], [-7.51, 3.2, 20.01], [-4.99, 0.47, 20.01], [-8.42, 4.93, 20.57], [-9.19, 2.16, 20.52], [-5.58, 0.29, 21.87], [-6.96, 2.76, 21.85], [-8.55, 0.97, 23.17], [-9.37, 3.64, 22.88], [-10.08, 5.34, 23.54], [-7.74, 2.73, 23.68], [-6.06, 1.8, 24.18], [-6.91, 4.54, 23.71], [-5.71, 5.0, 25.85], [-1.79, 4.76, 7.11], [-3.51, 2.9, 8.36], [-4.15, 0.16, 8.42], [-19.99, 1.8, 9.05], [-2.52, 4.57, 8.85], [-0.96, 3.46, 9.43], [-1.63, 0.79, 9.45], [-3.17, 4.37, 10.72], [-4.21, 1.62, 10.87], [-0.87, 5.19, 12.1], [-1.59, 2.42, 12.11], [-2.5, 4.13, 12.66], [0.0, 1.39, 12.66], [-3.39, 0.37, 13.2], [-4.13, 3.08, 13.2], [-0.74, 1.16, 14.48], [-1.76, 3.89, 14.52], [-3.37, 1.98, 15.79], [-4.11, 4.69, 15.8], [0.0, 0.93, 16.34], [-2.5, 3.67, 16.34], [-0.89, 2.65, 16.88], [-1.63, 5.36, 16.89], [-3.24, 3.44, 18.16], [-4.26, 0.69, 18.2], [-0.87, 4.26, 19.47], [-1.61, 1.48, 19.48], [-2.5, 3.2, 20.02], [-20.0, 0.47, 20.04], [-3.37, 4.94, 20.54], [-4.15, 2.17, 20.53], [-0.59, 0.31, 21.89], [-1.98, 2.84, 21.94], [-3.52, 1.27, 23.96], [-4.16, 3.93, 23.37], [-5.21, 0.07, 23.89], [-2.51, 2.96, 23.82], [-0.91, 1.95, 24.35], [-1.59, 4.68, 23.94], [-3.0, 3.67, 25.71], [-16.79, 4.76, 7.11], [-18.51, 2.9, 8.36], [-19.15, 0.16, 8.42], [-14.99, 1.8, 9.05], [-17.52, 4.57, 8.85], [-15.96, 3.46, 9.43], [-16.63, 0.79, 9.45], [-18.17, 4.37, 10.72], [-19.21, 1.62, 10.87], [-15.87, 5.19, 12.1], [-16.59, 2.42, 12.11], [-17.5, 4.13, 12.66], [-15.0, 1.39, 12.66], [-18.39, 0.37, 13.2], [-19.13, 3.08, 13.2], [-15.74, 1.16, 14.48], [-16.76, 3.89, 14.52], [-18.37, 1.98, 15.79], [-19.11, 4.69, 15.8], [-15.0, 0.93, 16.34], [-17.5, 3.67, 16.34], [-15.89, 2.65, 16.88], [-16.63, 5.36, 16.89], [-18.24, 3.44, 18.16], [-19.26, 0.69, 18.2], [-15.87, 4.26, 19.47], [-16.61, 1.48, 19.48], [-17.52, 3.22, 19.95], [-15.0, 0.45, 20.03], [-18.37, 4.95, 20.52], [-19.13, 2.18, 20.53], [-15.56, 0.19, 21.9], [-16.68, 3.01, 21.72], [-18.32, 1.12, 23.1], [-19.11, 3.78, 23.12], [-19.86, 0.13, 23.97], [-17.46, 2.83, 23.5], [-15.76, 1.91, 23.93], [-16.67, 4.53, 24.04], [-17.67, 2.4, 25.48], [-15.45, 0.94, 46.05], [-16.84, 4.64, 46.66], [-18.65, 0.58, 45.66], [-10.95, 2.47, 46.21], [-12.31, 3.38, 44.87], [-14.43, 2.73, 44.87], [-16.43, 3.88, 44.64], [-18.13, 2.48, 44.03], [-10.24, 1.34, 44.08], [-11.99, 5.0, 43.38], [-13.99, 1.05, 42.98], [-16.1, 5.17, 42.79], [-17.76, 1.12, 42.28], [-9.62, 2.63, 41.92], [-11.48, 3.82, 41.52], [-13.19, 2.45, 41.01], [-15.28, 3.86, 40.81], [-17.17, 2.22, 40.4], [-19.07, 3.85, 40.0], [-11.16, 5.2, 39.79], [-12.84, 1.09, 39.25], [-14.73, 5.41, 38.89], [-16.62, 1.09, 38.53], [-18.29, 5.19, 38.0], [-10.38, 3.86, 37.8], [-12.27, 2.22, 37.39], [-14.17, 3.85, 36.99], [-16.26, 2.46, 36.78], [-17.94, 3.83, 36.24], [-9.83, 5.41, 35.88], [-11.72, 1.09, 35.52], [-13.39, 5.19, 34.99], [-15.48, 1.12, 34.79], [-17.37, 4.97, 34.38], [-19.26, 1.11, 33.98], [-11.36, 2.46, 33.77], [-13.04, 3.83, 33.23], [-14.93, 2.67, 32.87], [-16.82, 3.84, 32.51], [-18.49, 2.45, 31.98], [-10.53, 1.22, 31.69], [-12.44, 5.0, 31.35], [-14.3, 1.17, 30.91], [-16.39, 5.18, 30.73], [-18.11, 1.05, 30.28], [-10.1, 2.71, 29.68], [-11.95, 3.99, 29.38], [-13.73, 2.64, 28.93], [-15.76, 4.14, 28.46], [-17.55, 2.26, 28.48], [-19.67, 3.73, 28.02], [-11.68, 5.33, 27.56], [-13.38, 1.25, 27.24], [-15.26, 0.2, 26.44], [-17.45, 1.05, 26.62], [-19.02, 5.15, 26.04], [-5.45, 3.68, 46.05], [-6.84, 1.9, 46.66], [-8.65, 3.32, 45.66], [-0.95, 5.21, 46.21], [-2.31, 0.64, 44.87], [-4.43, 5.47, 44.87], [-6.43, 1.14, 44.64], [-8.13, 5.22, 44.03], [-0.24, 4.09, 44.08], [-1.99, 2.25, 43.38], [-3.99, 3.79, 42.98], [-6.1, 2.43, 42.79], [-7.76, 3.86, 42.28], [-19.62, 5.37, 41.92], [-1.48, 1.08, 41.52], [-3.19, 5.19, 41.01], [-5.28, 1.12, 40.81], [-7.17, 4.97, 40.4], [-9.07, 1.11, 40.0], [-1.16, 2.46, 39.79], [-2.84, 3.83, 39.25], [-4.73, 2.67, 38.89], [-6.62, 3.84, 38.53], [-8.29, 2.45, 38.0], [-0.38, 1.12, 37.8], [-2.27, 4.97, 37.39], [-4.17, 1.11, 36.99], [-6.26, 5.2, 36.78], [-7.94, 1.09, 36.24], [-19.83, 2.67, 35.88], [-1.72, 3.84, 35.52], [-3.39, 2.45, 34.99], [-5.48, 3.86, 34.79], [-7.37, 2.22, 34.38], [-9.26, 3.85, 33.98], [-1.36, 5.2, 33.77], [-3.04, 1.09, 33.23], [-4.93, 5.41, 32.87], [-6.82, 1.09, 32.51], [-8.49, 5.19, 31.98], [-0.7, 3.69, 31.87], [-2.54, 2.11, 31.29], [-4.41, 3.88, 30.94], [-6.52, 2.49, 30.8], [-8.22, 3.85, 30.19], [-19.94, 5.27, 30.01], [-1.8, 0.9, 29.5], [-3.42, 4.94, 28.9], [-5.53, 0.74, 29.27], [-7.64, 5.12, 28.43], [-9.48, 1.26, 27.59], [-1.46, 2.05, 27.64], [-3.28, 3.26, 27.42], [-5.24, 2.28, 27.23], [-6.65, 3.91, 26.81], [-8.57, 3.07, 25.89]], "largest_force_eV_per_A": 0.063}, "notes_on_the_results": {"warnings": ["ZnSnF₆'s bare levels, and so the dipole, are those of its partly filled plane, and may be far from a real surface's. So may the line-up, where the crystals hardly bond.", "The joined cell has rearranged, moving an atom of F in ZnSnF₆ by 3.9 Å, and another search could end elsewhere.", "The crystals have begun to react or mix, and the values include that. These atoms have lost at least half of their shortest bonds to their own crystal, and are bonded to the other: 1 F of ZnSnF₆ (from Sn to Al)."]}, "run_times": ["structure search with the learned potential PET-MAD and D3 (272 atoms): 1,348 s on 16 vCPUs (AMD EPYC).", "r²SCAN+rVV10 potentials and edges of a bulk crystal in our DFT code, 2 runs (8 atoms): 4 to 5 s each on 16 vCPUs (AMD EPYC).", "HSE06 band edges of a bulk crystal in our DFT code, 2 runs (8 atoms): 9 to 13 s each on 16 vCPUs (AMD EPYC).", "r²SCAN+rVV10 relaxation of a slab in our DFT code, 2 runs (272 atoms): 1,142 to 1,279 s each on 60 vCPUs (AMD EPYC, Intel Xeon).", "r²SCAN+rVV10 single point of a slab in our DFT code, 2 runs (272 atoms): 261 to 263 s each on 60 vCPUs (AMD EPYC).", "r²SCAN+rVV10 relaxation of a slab in our DFT code, 3 runs (112 to 160 atoms): 145 to 180 s each on 16 vCPUs (AMD EPYC).", "r²SCAN+rVV10 single point of a slab in our DFT code, 3 runs (112 to 160 atoms): 88 to 104 s each on 16 vCPUs (AMD EPYC, Intel Xeon)."]}